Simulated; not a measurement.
{"formula": "Ti5Sn3N", "space_group": "P6_3/mcm", "property": "plasma frequency and Fermi velocity", "method": {"name": "r²SCAN", "program": "The DFT code and BoltzTraP2 26.3.1", "known_error": "In our tests on 28 metals, its plasma frequencies missed the measured ones by 13% in the median and were mostly too high, most of all in the magnets Fe and FeSn, at 1.7 and 2.6 times the measured."}, "notes": ["BoltzTraP2 interpolated the bands from 390 irreducible k-points. The sums over the Fermi surface are at 300 K, without spin–orbit coupling. The plasma frequency is Drude's, unscreened. All electrons are taken to have one mean free path λ, which isn't calculated. Correlations that make electrons heavier are left out."], "caution": "The crystal's structure or ground state is in some doubt; see the notes after the results.", "values": {"plasma_frequency_eV": 2.23, "rms_fermi_velocity_1e5_m_per_s": 2.13, "resistivity_times_mean_free_path_1e-16_ohm_m2": 22.4, "lowest_plasma_frequency_eV": 1.87, "highest_plasma_frequency_eV": 2.82, "resistivity_times_mean_free_path_along_best_axis_1e-16_ohm_m2": 15.0, "resistivity_times_mean_free_path_along_worst_axis_1e-16_ohm_m2": 29.7}, "structure": {"cell": {"a": 8.016, "c": 5.411}, "sites": [["Ti", "4d", "1/3", "2/3", 0], ["Ti", "6g", 0.2103, 0, 0.25], ["Sn", "6g", 0.5946, 0, 0.25], ["N", "2b", 0, 0, 0]], "relaxed_in": "r²SCAN", "starting_structure": "a guess, made by putting other elements into a known structure and scaling its cell"}, "ground_state": {"method": "r²SCAN", "program": "dft", "energy_above_hull_meV_per_atom": 23, "magnetic_order": "none", "kind_of_order_is_decided_in_this_method": false}, "notes_on_the_results": {"notes": ["The plasma frequency is 1.87 eV in the ab plane and 2.82 along c, with a root mean square of 2.23. On their own k-mesh, these sums have 0.70 states per eV and atom at the Fermi level.", "The resistivity times λ is 29.7 × 10⁻¹⁶ Ω m² in the ab plane and 15.0 along c, with a harmonic mean of 22.4.", "The remaining notes are on the crystal's structure and ground state.", "The magnetic order is undecided, since the lowest states are too close to rank with confidence."]}, "run_times": {"this_property": ["r²SCAN single point with band energies, 7 runs (18 atoms, 200 k-points): from 14 s (bands at 35 k-points) to 62 s (bands at 320 k-points) on 16 vCPUs, summing to 5.1 min.", "BoltzTraP2, band interpolation and Boltzmann transport, 4 runs (18 atoms): from 3 s (10 bands, 35 irreducible k-points) to 6 s (11 bands, 390 irreducible k-points) on 4 vCPUs (AMD EPYC), summing to 16 s.", "Together these used 83 vCPU-minutes."]}}